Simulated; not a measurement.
{"material": "P-3m1 Hf₂N₂S(0001) on P6₃mc PbI₂(0001) [4H polytype]", "family": "junctions of semiconductors and insulators", "design": {"substrate": "PbI2", "film": "Hf2N2S", "fit": 1}, "method": "One abrupt interface between two stoichiometric slabs in vacuum, at 0 K, with the film strained to the substrate. Indices are on the axes of each space group's standard setting. Each crystal was relaxed beforehand in r²SCAN+rVV10 in VASP. The learned potential PET-MAD ranked its faces and endings, and with D3 chose the arrangement, and but for magnetic metals and some other magnets set the film's thinning and inner displacements and each slab's far face, which DFT holds as they are. r²SCAN+rVV10 in our DFT code (PAW, 480 eV, dipole correction) relaxed up to 6 Å on each side of the interface, and the same atoms of each slab alone, for up to three pairs of endings. The values are those of the pair with the highest work of separation less the cost of its two cuts, which is the potential's less what the bare slabs gain in DFT. Band edges are those of the unstrained bulk crystals in HSE06, plus any spin–orbit shift, lined up by the atoms' potentials in each slab's middle, and followed to the interface along any field there. The spin–orbit shifts of PbI₂ are HSE06's own, on that build. They're how far the whole zone's edges move, against the mean potential, when the coupling is turned on. The spin–orbit shifts of Hf₂N₂S are from r²SCAN in VASP.", "check_against_measurements": {"summary": "The valence offsets were compared with published measurements on 103 pairs, whatever face was measured, and the conduction offsets on 40, many of them derived from measured gaps. They were 0.91 and 0.93 eV off (root mean square). Half of the valence offsets were within 0.38 eV, but 19 missed by over 1 eV, and the worst by 3.9 eV. Sorted afterwards, those with a face that is said to be made neutral by a partly filled plane, or with a warning of a field, did no better than predicting no change, and those with a gap of over 6 eV were about 1.2 eV off. The work and the dipole are unchecked. About a fifth of the library was added after this comparison: most of its magnets, ordered alloys and semimetals, every crystal of over 24 atoms, and those with Pr, Nd or a noble gas.", "properties": {"valence offset": {"bar": "missed, with a mean error in a change of 0.92 eV, against a bar of 0.35 and 1.76 for predicting no change", "least_change_taken_as_resolved": "0.95 eV"}, "conduction offset": {"bar": "missed, with a mean error in a change of 0.70 eV, against a bar of 0.35 and 1.42 for predicting no change", "least_change_taken_as_resolved": "0.95 eV"}}}, "warnings": ["Nothing tests how far the two crystals would react in time, or whether this interface could be grown. Other faces, endings or oxygen contents can give very different values."], "caution": "Some of these results are doubtful; see the notes after them.", "substrate": {"formula": "PbI2", "space_group": "P6_3mc", "lattice_lengths_A": [4.57, 4.57, 14.122], "face": "(0001)", "cells_in_the_ending": 1, "outer_planes_before_relaxing": "I, Pb at 1.9 Å", "on_the_relaxed_bare_face": "each element's outermost atom lies at a depth of 0.0 Å for I and 1.9 Å for Pb", "hse06_gap_eV": 2.05, "r2scan_rvv10_gap_without_spin_orbit_coupling_eV": 2.59, "spin_orbit_coupling_included": true, "bare_ionisation_energy_eV": 6.45, "bare_electron_affinity_eV": 4.4}, "film": {"formula": "Hf2N2S", "space_group": "P-3m1", "lattice_lengths_A": [3.571, 3.571, 6.394], "face": "(0001)", "cells_in_the_ending": 1, "outer_planes_before_relaxing": "N, Hf at 0.4 Å, S at 2.3 Å", "on_the_relaxed_bare_face": "each element's outermost atom lies at a depth of 0.0 Å for N, 0.6 Å for Hf and 2.5 Å for S", "note": "The lattice lengths are the unstrained crystal's, and the bare levels the strained film's.", "hse06_gap_eV": 1.75, "r2scan_rvv10_gap_without_spin_orbit_coupling_eV": 1.18, "spin_orbit_coupling_included": true, "bare_ionisation_energy_eV": 6.12, "bare_electron_affinity_eV": 4.37}, "fit": "7 cells of Hf₂N₂S(0001) on 4 of PbI₂(0001), with [1-540] along [11-20], in 72.3 Å² and 188 atoms; the film is strained by −3.3% and −3.3% in the plane and +2.4% along its normal", "values": {"valence_offset_eV": 0.44, "conduction_offset_eV": 0.14, "work_of_separation_J_per_m2": 0.24, "shortest_distance_across_A": 3.55, "interface_dipole_eV": 0.1, "alignment": "between types I and II, as the two conduction edges are nearly level"}, "standard_errors": {}, "definitions": {"valence_offset_eV": "The film's valence edge less the substrate's.", "conduction_offset_eV": "The film's conduction edge less the substrate's.", "work_of_separation_J_per_m2": "The energy to part the interface into two relaxed slabs, with the film still strained.", "shortest_distance_across_A": "The shortest distance between an atom of the substrate and one of the film.", "interface_dipole_eV": "How far joining raises the film's levels against the substrate's, from where a common vacuum level puts them."}, "search": ["the learned potential PET-MAD, with D3's dispersion, relaxed 32 placings, and has a work of separation of 0.19 J/m² for this one", "PbI₂ ends, before relaxing and in one cell of its face, in I, Pb at 1.9 Å", "Hf₂N₂S ends, before relaxing and in one cell of its face, in N, Hf at 0.4 Å, S at 2.3 Å", "this PbI₂ is the 4H polytype, with four planes of anions to a repeat"], "other_endings": [], "bonding": "shortest distance across 3.55 Å (N–I, the film's atom first); contacts within 1.17 times their covalent radii and 0.7 Å of both atoms' shortest: none", "structure": {"cell_A": [[9.139, 0.0, 0.0], [-4.57, 7.915, 0.0], [0.0, 0.0, 67.2]], "symbols": "I Pb I I Pb I I Pb I I Pb I I Pb I I Pb I I Pb I I Pb I I Pb I I Pb I I Pb I I Pb I I Pb I I Pb I I Pb I I Pb I N Hf S Hf N N Hf S Hf N N Hf S Hf N N Hf S Hf N N Hf S Hf N N Hf S Hf N N Hf S Hf N N Hf S Hf N N Hf S Hf N N Hf S Hf N N Hf S Hf N N Hf S Hf N N Hf S Hf N N Hf S Hf N N Hf S Hf N N Hf S Hf N N Hf S Hf N N Hf S Hf N N Hf S Hf N N Hf S Hf N N Hf S Hf N N Hf S Hf N N Hf S Hf N N Hf S Hf N N Hf S Hf N N Hf S Hf N N Hf S Hf N N Hf S Hf N", "substrate_atoms": 48, "positions_from_the_learned_potential_A": [[-0.0, 2.63, 7.08], [2.28, 1.31, 8.97], [4.57, 7.91, 10.84], [2.28, 1.32, 14.17], [-0.0, 2.64, 16.05], [0.0, 0.0, 17.93], [-0.0, 2.64, 21.23], [2.28, 1.32, 23.11], [0.0, 0.0, 25.0], [2.26, 1.32, 28.29], [-0.0, 2.63, 30.19], [4.57, 7.91, 32.07], [-2.29, 6.59, 7.08], [-0.0, 5.27, 8.97], [6.85, 3.95, 10.84], [-0.0, 5.28, 14.17], [-2.28, 6.6, 16.05], [-2.28, 3.96, 17.93], [-2.28, 6.6, 21.23], [-0.0, 5.28, 23.11], [-2.28, 3.96, 25.0], [0.01, 5.27, 28.32], [-2.29, 6.61, 30.19], [6.8, 3.97, 32.05], [4.57, 2.63, 7.08], [6.85, 1.31, 8.97], [-0.0, 7.91, 10.84], [6.85, 1.32, 14.17], [4.57, 2.64, 16.05], [4.57, -0.0, 17.93], [4.57, 2.64, 21.23], [6.85, 1.32, 23.11], [4.57, -0.0, 25.0], [6.88, 1.28, 28.3], [4.57, 2.63, 30.15], [4.61, 0.03, 32.05], [2.28, 6.59, 7.08], [4.57, 5.27, 8.97], [2.28, 3.95, 10.84], [4.57, 5.28, 14.17], [2.28, 6.6, 16.05], [2.28, 3.96, 17.93], [2.28, 6.6, 21.23], [4.57, 5.28, 23.11], [2.28, 3.96, 25.0], [4.6, 5.3, 28.3], [2.3, 6.58, 30.19], [2.31, 3.89, 32.05], [5.2, 0.64, 60.12], [4.54, 2.52, 59.52], [6.5, 2.15, 57.61], [5.2, 0.64, 55.7], [4.54, 2.52, 55.2], [5.2, 0.64, 53.47], [4.54, 2.52, 52.98], [6.5, 2.15, 51.06], [5.2, 0.64, 49.15], [4.54, 2.52, 48.66], [5.2, 0.64, 46.92], [4.54, 2.52, 46.43], [6.5, 2.15, 44.52], [5.2, 0.64, 42.6], [4.54, 2.52, 42.11], [5.2, 0.64, 40.39], [4.54, 2.53, 39.89], [6.5, 2.14, 37.98], [5.19, 0.64, 36.05], [4.54, 2.53, 35.46], [2.58, 2.9, 60.12], [1.93, 4.79, 59.52], [3.89, 4.41, 57.61], [2.58, 2.9, 55.7], [1.93, 4.79, 55.2], [2.59, 2.9, 53.47], [1.93, 4.79, 52.98], [3.89, 4.41, 51.06], [2.59, 2.9, 49.15], [1.93, 4.79, 48.66], [2.59, 2.9, 46.92], [1.93, 4.79, 46.43], [3.89, 4.41, 44.52], [2.59, 2.9, 42.6], [1.93, 4.79, 42.11], [2.59, 2.9, 40.39], [1.93, 4.79, 39.89], [3.9, 4.4, 37.98], [2.58, 2.91, 36.06], [1.92, 4.8, 35.5], [-2.64, 7.42, 60.12], [1.28, 1.39, 59.52], [3.24, 1.02, 57.61], [-2.64, 7.42, 55.7], [1.28, 1.39, 55.2], [-2.64, 7.42, 53.47], [1.28, 1.39, 52.98], [3.24, 1.02, 51.06], [-2.64, 7.42, 49.15], [1.28, 1.39, 48.66], [-2.64, 7.42, 46.92], [1.28, 1.39, 46.43], [3.24, 1.02, 44.52], [-2.64, 7.42, 42.6], [1.28, 1.39, 42.11], [-2.64, 7.42, 40.39], [1.28, 1.4, 39.89], [3.24, 1.02, 37.98], [-2.64, 7.43, 36.09], [1.28, 1.4, 35.48], [-0.03, 5.16, 60.12], [-0.68, 7.05, 59.52], [1.28, 6.67, 57.61], [-0.03, 5.16, 55.7], [-0.68, 7.05, 55.2], [-0.03, 5.16, 53.47], [-0.68, 7.05, 52.98], [1.28, 6.67, 51.06], [-0.03, 5.16, 49.15], [-0.68, 7.05, 48.66], [-0.03, 5.16, 46.92], [-0.68, 7.05, 46.43], [1.28, 6.67, 44.52], [-0.03, 5.16, 42.6], [-0.68, 7.05, 42.11], [-0.03, 5.16, 40.39], [-0.68, 7.05, 39.89], [1.28, 6.67, 37.99], [-0.03, 5.17, 36.12], [-0.69, 7.04, 35.49], [-0.68, 1.77, 60.12], [-1.33, 3.66, 59.52], [0.63, 3.28, 57.61], [-0.68, 1.77, 55.7], [-1.33, 3.65, 55.2], [-0.68, 1.77, 53.47], [-1.33, 3.65, 52.98], [0.63, 3.28, 51.06], [-0.68, 1.77, 49.15], [-1.33, 3.65, 48.66], [-0.68, 1.77, 46.92], [-1.33, 3.65, 46.43], [0.63, 3.28, 44.52], [-0.68, 1.77, 42.6], [-1.33, 3.65, 42.11], [-0.68, 1.77, 40.39], [-1.33, 3.66, 39.89], [0.63, 3.27, 37.99], [-0.68, 1.77, 36.09], [-1.32, 3.66, 35.5], [3.24, 6.29, 60.12], [7.15, 0.26, 59.52], [4.55, 7.8, 57.61], [3.24, 6.29, 55.7], [7.15, 0.26, 55.2], [3.24, 6.29, 53.47], [7.16, 0.26, 52.98], [4.54, 7.8, 51.06], [3.24, 6.29, 49.15], [7.15, 0.26, 48.66], [3.24, 6.29, 46.92], [7.16, 0.26, 46.43], [4.54, 7.8, 44.52], [3.24, 6.29, 42.6], [7.15, 0.26, 42.11], [3.24, 6.29, 40.39], [7.15, 0.27, 39.89], [4.55, 7.8, 37.99], [3.24, 6.3, 36.09], [7.16, 0.27, 35.48], [5.85, 4.03, 60.12], [5.19, 5.92, 59.52], [-1.98, 5.54, 57.61], [5.85, 4.03, 55.7], [5.2, 5.92, 55.2], [5.85, 4.03, 53.47], [5.2, 5.92, 52.98], [-1.98, 5.54, 51.06], [5.85, 4.03, 49.15], [5.2, 5.92, 48.66], [5.85, 4.03, 46.92], [5.2, 5.92, 46.43], [-1.98, 5.54, 44.52], [5.85, 4.03, 42.6], [5.2, 5.92, 42.11], [5.85, 4.03, 40.39], [5.2, 5.92, 39.89], [-1.99, 5.53, 37.99], [5.85, 4.03, 36.06], [5.19, 5.92, 35.48]], "relaxed_positions_A": [[-0.0, 2.63, 7.08], [2.28, 1.31, 8.97], [4.57, 7.91, 10.84], [2.28, 1.32, 14.17], [0.0, 2.64, 16.05], [0.0, 0.0, 17.93], [0.0, 2.64, 21.23], [2.28, 1.32, 23.11], [0.0, 0.0, 25.0], [2.26, 1.32, 28.32], [-0.0, 2.63, 30.22], [4.57, 7.91, 32.11], [-2.29, 6.59, 7.08], [-0.0, 5.27, 8.97], [6.85, 3.95, 10.84], [0.0, 5.28, 14.17], [-2.28, 6.6, 16.05], [-2.28, 3.96, 17.93], [-2.28, 6.6, 21.23], [0.0, 5.28, 23.11], [-2.28, 3.96, 25.0], [0.0, 5.27, 28.34], [-2.29, 6.6, 30.22], [6.81, 3.97, 32.08], [4.57, 2.63, 7.08], [6.85, 1.31, 8.97], [-0.0, 7.91, 10.84], [6.85, 1.32, 14.17], [4.57, 2.64, 16.05], [4.57, 0.0, 17.93], [4.57, 2.64, 21.23], [6.85, 1.32, 23.11], [4.57, 0.0, 25.0], [6.87, 1.28, 28.32], [4.57, 2.63, 30.18], [4.61, 0.03, 32.09], [2.28, 6.59, 7.08], [4.57, 5.27, 8.97], [2.28, 3.95, 10.84], [4.57, 5.28, 14.17], [2.28, 6.6, 16.05], [2.28, 3.96, 17.93], [2.28, 6.6, 21.23], [4.57, 5.28, 23.11], [2.28, 3.96, 25.0], [4.59, 5.3, 28.32], [2.3, 6.59, 30.22], [2.31, 3.9, 32.08], [5.2, 0.64, 60.12], [4.54, 2.53, 59.52], [6.5, 2.15, 57.61], [5.2, 0.64, 55.7], [4.54, 2.53, 55.2], [5.2, 0.64, 53.47], [4.54, 2.53, 52.98], [6.5, 2.15, 51.06], [5.2, 0.64, 49.15], [4.54, 2.53, 48.66], [5.2, 0.64, 46.92], [4.54, 2.53, 46.43], [6.5, 2.15, 44.52], [5.2, 0.64, 42.6], [4.54, 2.53, 42.11], [5.2, 0.64, 40.38], [4.54, 2.52, 39.88], [6.5, 2.15, 37.96], [5.19, 0.64, 36.05], [4.54, 2.53, 35.46], [2.58, 2.9, 60.12], [1.93, 4.79, 59.52], [3.89, 4.41, 57.61], [2.58, 2.9, 55.7], [1.93, 4.79, 55.2], [2.59, 2.9, 53.47], [1.93, 4.79, 52.98], [3.89, 4.41, 51.06], [2.59, 2.9, 49.15], [1.93, 4.79, 48.66], [2.59, 2.9, 46.92], [1.93, 4.79, 46.43], [3.89, 4.41, 44.52], [2.59, 2.9, 42.6], [1.93, 4.79, 42.11], [2.59, 2.9, 40.38], [1.93, 4.79, 39.88], [3.9, 4.41, 37.96], [2.59, 2.9, 36.05], [1.93, 4.8, 35.49], [-2.64, 7.43, 60.12], [1.28, 1.4, 59.52], [3.24, 1.02, 57.61], [-2.64, 7.42, 55.7], [1.28, 1.39, 55.2], [-2.64, 7.42, 53.47], [1.28, 1.39, 52.98], [3.24, 1.02, 51.06], [-2.64, 7.42, 49.15], [1.28, 1.39, 48.66], [-2.64, 7.42, 46.92], [1.28, 1.39, 46.43], [3.24, 1.02, 44.52], [-2.64, 7.42, 42.6], [1.28, 1.39, 42.11], [-2.64, 7.43, 40.37], [1.28, 1.4, 39.89], [3.24, 1.02, 37.96], [-2.64, 7.42, 36.06], [1.28, 1.4, 35.47], [-0.03, 5.16, 60.12], [-0.68, 7.05, 59.52], [1.28, 6.67, 57.61], [-0.03, 5.16, 55.7], [-0.68, 7.05, 55.2], [-0.02, 5.16, 53.47], [-0.68, 7.05, 52.98], [1.28, 6.67, 51.06], [-0.03, 5.16, 49.15], [-0.68, 7.05, 48.66], [-0.02, 5.16, 46.92], [-0.68, 7.05, 46.43], [1.28, 6.67, 44.52], [-0.03, 5.16, 42.6], [-0.68, 7.05, 42.11], [-0.03, 5.16, 40.38], [-0.68, 7.05, 39.88], [1.28, 6.68, 37.97], [-0.03, 5.16, 36.08], [-0.69, 7.04, 35.49], [-0.68, 1.77, 60.12], [-1.33, 3.66, 59.52], [0.63, 3.28, 57.61], [-0.68, 1.77, 55.7], [-1.33, 3.66, 55.2], [-0.68, 1.77, 53.47], [-1.33, 3.66, 52.98], [0.63, 3.28, 51.06], [-0.68, 1.77, 49.15], [-1.33, 3.66, 48.66], [-0.68, 1.77, 46.92], [-1.33, 3.66, 46.43], [0.63, 3.28, 44.52], [-0.68, 1.77, 42.6], [-1.33, 3.66, 42.11], [-0.68, 1.77, 40.37], [-1.33, 3.66, 39.88], [0.63, 3.28, 37.97], [-0.68, 1.77, 36.06], [-1.32, 3.65, 35.49], [3.24, 6.29, 60.12], [7.15, 0.26, 59.52], [4.55, 7.8, 57.61], [3.24, 6.29, 55.7], [7.16, 0.26, 55.2], [3.24, 6.29, 53.47], [7.16, 0.26, 52.98], [4.54, 7.8, 51.06], [3.24, 6.29, 49.15], [7.16, 0.26, 48.66], [3.24, 6.29, 46.92], [7.16, 0.26, 46.43], [4.54, 7.8, 44.52], [3.24, 6.29, 42.6], [7.16, 0.26, 42.11], [3.24, 6.29, 40.37], [7.15, 0.26, 39.89], [4.54, 7.8, 37.96], [3.24, 6.3, 36.07], [7.15, 0.26, 35.47], [5.85, 4.03, 60.12], [5.19, 5.92, 59.52], [-1.98, 5.54, 57.61], [5.85, 4.03, 55.7], [5.2, 5.92, 55.2], [5.85, 4.03, 53.47], [5.2, 5.92, 52.98], [-1.98, 5.54, 51.06], [5.85, 4.03, 49.15], [5.2, 5.92, 48.66], [5.85, 4.03, 46.92], [5.2, 5.92, 46.43], [-1.98, 5.54, 44.52], [5.85, 4.03, 42.6], [5.2, 5.92, 42.11], [5.85, 4.03, 40.38], [5.2, 5.92, 39.89], [-1.99, 5.54, 37.97], [5.85, 4.03, 36.05], [5.19, 5.92, 35.47]], "largest_force_eV_per_A": 0.026}, "notes_on_the_results": {"warnings": ["In the slab of Hf₂N₂S, the elements' potentials have shifted from the bulk's by amounts that differ by 0.34 eV, and their mean places its edges.", "The comparison with measurements had no search of the whole zone, and took every spin–orbit shift from r²SCAN, so it doesn't test how the edges of PbI₂ are found here."]}, "run_times": ["structure search with the learned potential PET-MAD and D3 (188 atoms): 384 s on 16 vCPUs (AMD EPYC).", "r²SCAN+rVV10 potentials and edges of a bulk crystal in our DFT code, 2 runs (5 to 6 atoms): 5 s each on 16 vCPUs (AMD EPYC).", "HSE06 band edges of a bulk crystal in our DFT code, 2 runs (5 to 6 atoms): 7 to 16 s each on 16 vCPUs (AMD EPYC).", "r²SCAN+rVV10 relaxation of a slab in our DFT code, 3 runs (48 to 188 atoms): 56 to 459 s each on 16 vCPUs (AMD EPYC, Intel Xeon).", "r²SCAN+rVV10 single point of a slab in our DFT code (188 atoms): 462 s on 60 vCPUs (Intel Xeon).", "r²SCAN+rVV10 single point of a slab in our DFT code, 2 runs (48 to 140 atoms): 44 to 498 s each on 16 vCPUs (AMD EPYC, Intel Xeon).", "HSE06 band edges of PbI₂, at listed points and over the zone, in our DFT code (6 atoms): 19 s on 16 vCPUs (Intel Xeon).", "HSE06 band edges of PbI₂ over the zone, without and with spin–orbit coupling, each started from r²SCAN, in our DFT code (6 atoms): 486 s on 16 vCPUs (Intel Xeon).", "HSE06 band edges of Hf₂N₂S, at listed points and over the zone, in our DFT code (5 atoms): 13 s on 16 vCPUs (AMD EPYC)."]}